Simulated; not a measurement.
{"property": "nucleation of a metal on a surface: a small cluster, flat against heaped", "metal": "Sn", "atoms": 3, "substrate": "Cu(100)", "series": ["Sn clusters on Cu(100), by the number of atoms", "Clusters of 3 atoms on Cu(100), by the metal", "Clusters of 3 Sn atoms, by the substrate"], "slab": "The slab was cut from the bulk crystal, and its lowest 32 atoms are held. Its cell has 80 atoms.", "method": "Plane-wave PAW DFT, with a dipole correction, a 3×3 k-mesh and 0.15 eV of Gaussian smearing, from which the energies are extrapolated to none. r²SCAN+rVV10 (cutoff 450 eV) chose the structures. RPBE (420 eV) and PBEsol (420 eV) relaxed those again wherever they give a value, with no wider search. Each of these has its own lattice constant. In the DFT code each final energy had a search for lower electronic states with collinear spins, which doesn't try every magnetic order. There is no spin–orbit, zero-point or thermal term, and no vibrations were calculated. The free atom is in each method's lowest state, which needn't be the real atom's.", "search": "The learned potentials PET-MAD-S v1.6.0 and PET-OMat-S v1.0.0 (with D3) relaxed 200 random, grown and altered starts, and any that split or came within 4.3 Å of its periodic image was dropped. r²SCAN+rVV10 at 450 eV on a 2×2 k-mesh shifted off Γ began to relax 7 of their low structures, and went on with 3, of which 1 had the full settings. A potential also chose some of the relaxations' steps, but every structure here ends on DFT's own forces (at most 0.06 eV/Å, or 0.08 in the other relaxed methods).", "definitions": "A cluster is heaped if an atom sits on top of others, or stands over 1.2 Å above one and clearly further from the slab, so an upright one counts. Any other is called flat, and can be tilted, puckered or even three-dimensional. Either may be a saddle. One under which a bond of the slab has parted counts apart, as reacted. Reactions, alloying and defects weren't searched for. But for their difference, the energies are of the lower of flat and heaped, and a positive binding is a gain.", "known_errors": "This method missed our own marks against measurements. In r²SCAN+rVV10, dimers' binding on metals had a median error of 47% (0.09 eV; always guessing the measured median gives 34%), too strong in 6 of 14, with the right sign in 10 of 11 changes over 0.1 eV. Lone atoms' binding, nearly all on metals, had a median error of 26% (0.53 eV; always guessing the measured median gives 15%), too strong in 21 of 26, with the right sign in 48 of 62 changes over 0.1 eV. Whether the flat cluster of six is the lower gave the observed wetting in 50 of 59 pairs, and wrongly said 'wets' in 9 and 'does not wet' in 0, while guessing that metals alone are wetted gets 50. No nitride, silica or passivated face was among these. A search of twice the effort from another seed, on 25 random pairs of this sort, ended over 0.1 eV lower for 8 of 129 structures and as much higher for 1 (by at most 1.2 eV, or 11% of that one's binding against free atoms). It found 6 forms that the first hadn't, and missed 3. With a denser mesh (and a metal one layer thicker) or a wider sheet, the binding per atom of 12 clusters of four against free atoms moved by at most 0.09 eV (2%). Heaped less flat moved by at most 0.11 eV (10% of its mean size), but for one case whose new search missed the lowest heap, by 2.0 eV.", "doubts": ["Some of these results are doubtful; see the notes after them."], "energies_eV": {"binding per atom, against lone adatoms": {"r²SCAN+rVV10": 0.12, "RPBE": 0.12, "PBEsol": 0.13}, "binding of the last atom, against a lone adatom": {"r²SCAN+rVV10": 0.23, "RPBE": 0.22, "PBEsol": 0.25}, "binding per atom, against free atoms": {"r²SCAN+rVV10": 4.14, "RPBE": 3.28, "PBEsol": 4.26}}, "agreement_on_the_sign": {"binding per atom, against lone adatoms": "all 3 methods agree"}, "forms_not_found": {"heaped": "Of the heaped structures that r²SCAN+rVV10 followed, 1 became flat."}, "structures_in_r²SCAN+rVV10": {"surface_cell_ang": [[10.07, 0.0], [0.0, 10.07]], "flat": {"shape": "planar", "raised_atoms": 0, "distances_between_neighbours_ang": [2.98, 2.98, 3.71], "each_atom's_nearest_in_the_slab_ang": ["Cu 2.55, Cu 2.74, Cu 2.74", "Cu 2.60, Cu 2.62, Cu 2.71, Cu 2.75", "Cu 2.60, Cu 2.62, Cu 2.71, Cu 2.75"], "heights_over_the_clean_slab's_highest_atom_but_H_ang": [2.1, 2.0, 2.0], "largest_move_of_a_slab_atom_but_H_ang": 0.08, "bader_charge_e": 0.57, "atoms'_Hirshfeld_moments_muB": [0.0, 0.0, 0.0], "moment_of_the_cell_muB": 0.0, "work_function_eV": 4.58, "binding_within_the_cluster_lifted_off_and_frozen_eV": 4.93, "binding_of_that_frozen_cluster_to_the_slab_eV": 7.5, "distance_to_its_periodic_image_ang": 7.1, "atoms_from_its_middle_ang": ["Sn 1.10 -1.10 0.07", "Sn 0.76 1.86 -0.03", "Sn -1.86 -0.77 -0.03"], "nearest_slab_atoms_ang": ["Cu 2.12 -2.12 -2.04", "Cu -0.48 3.02 -2.01", "Cu -3.02 0.48 -2.01", "Cu 2.08 2.99 -2.00", "Cu -2.99 -2.08 -2.00", "Cu -0.48 0.48 -2.00", "Cu 2.11 0.44 -1.97", "Cu -0.44 -2.11 -1.97"]}}, "lone_adatom": {"binding_against_the_free_atom_eV": {"r²SCAN+rVV10": 4.02, "RPBE": 3.16, "PBEsol": 4.13}, "in_r²SCAN+rVV10": {"each_atom's_nearest_in_the_slab_ang": ["Cu 2.59, Cu 2.59, Cu 2.59, Cu 2.59"], "heights_over_the_clean_slab's_highest_atom_but_H_ang": [1.86], "largest_move_of_a_slab_atom_but_H_ang": 0.06, "bader_charge_e": 0.27, "atoms'_Hirshfeld_moments_muB": [0.0], "moment_of_the_cell_muB": 0.0, "work_function_eV": 4.57}}, "free_atom's_unpaired_electrons": {"r²SCAN+rVV10": 2.0, "RPBE": 2.0, "PBEsol": 2.0}, "clean_slab_in_r²SCAN+rVV10": {"work_function_eV": 4.6}, "other_runs": "Those of the lone adatom, the clean slab and the other references are in this pair's record of two atoms, and each smaller cluster's in its own.", "notes_on_the_results": {"doubts": ["The program questioned the state or energy of the free atom in PBEsol (fractionally_occupied_shell)."]}, "run_times": ["search for a cluster's structures on the learned potential PET-MAD-S v1.6.0 (83 atoms): 398 s on 8 vCPUs (AMD EPYC).", "search for a cluster's structures on the learned potential PET-OMat-S v1.0.0 (83 atoms): 180 s on 8 vCPUs (Intel Xeon).", "r²SCAN+rVV10 points of a first look at a cluster (first steps chosen on PET-MAD-S v1.6.0, corrected to them), in the DFT code, 4 runs (83 atoms): 134 to 224 s each on 8 vCPUs (AMD EPYC 9755, Intel Xeon).", "r²SCAN+rVV10 points of a first look at a cluster (first steps chosen on PET-OMat-S v1.0.0, corrected to them), in the DFT code, 3 runs (83 atoms): 147 to 205 s each on 8 vCPUs (AMD EPYC 9755).", "r²SCAN+rVV10 points that relax a cluster (first steps chosen on PET-MAD-S v1.6.0, corrected to them), in the DFT code (83 atoms): 556 s on 8 vCPUs (AMD EPYC 9755).", "r²SCAN+rVV10 points that relax a cluster, with the search for lower states (first steps chosen on PET-OMat-S v1.0.0, corrected to them), in the DFT code (83 atoms): 568 s on 16 vCPUs (AMD EPYC).", "RPBE points that relax a cluster, with the search for lower states (first steps chosen on PET-OMat-S v1.0.0, corrected to them), in the DFT code (83 atoms): 284 s on 16 vCPUs (AMD EPYC).", "PBEsol points that relax a cluster, with the search for lower states (first steps chosen on PET-OMat-S v1.0.0, corrected to them), in the DFT code (83 atoms): 290 s on 16 vCPUs (AMD EPYC).", "r²SCAN+rVV10 single points of a cluster lifted off its slab, with the search for lower states, in the DFT code (3 atoms): 50 s on 8 vCPUs (AMD EPYC)."]}